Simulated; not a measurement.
{"formula": "Ba4Ta2WO12", "space_group": "R3m", "property": "band gap", "method": {"name": "HSE06, without phonons or spin–orbit coupling, but for the values that name the coupling", "program": "dft"}, "notes": ["The change that spin–orbit coupling makes to the gap is from HSE06 made self-consistent with it."], "values": {"band_gap_eV": 4.35, "gap_type": "direct", "valence_top_at": "Γ", "conduction_bottom_at": "Γ", "least_direct_gap_eV": 4.35, "band_gap_with_spin_orbit_eV": 4.26, "least_direct_gap_with_spin_orbit_eV": 4.26}, "structure": {"cell": {"a": 5.779, "c": 28.181}, "sites": [["Ba", "3a", 0, 0, 0], ["Ba", "3a", 0, 0, 0.1505], ["Ba", "3a", 0, 0, 0.4218], ["Ba", "3a", 0, 0, 0.5782], ["Ta", "3a", 0, 0, 0.2883], ["Ta", "3a", 0, 0, 0.7105], ["W", "3a", 0, 0, 0.8671], ["O", "9b", 0.1634, 0.8366, 0.7418], ["O", "9b", 0.1639, 0.8361, 0.3269], ["O", "9b", 0.1654, 0.8346, 0.9137], ["O", "9b", 0.1754, 0.8246, 0.5026]], "relaxed_in": "r²SCAN", "starting_structure": "a guess, made by putting other elements into another crystal's structure, and relaxing or resizing it with learned potentials"}, "ground_state": {"method": "r²SCAN", "program": "dft", "energy_above_hull_meV_per_atom": 0, "band_gap_eV": 3.37, "band_gap_with_spin_orbit_eV": 3.27, "magnetic_order": "none"}, "notes_on_the_results": {"on_the_method": {"known_error": "In our tests on 35 oxides of early transition metals to which it gave over 4 eV, HSE06's gap was always wider than the measured one, mostly an edge of absorption, by 1.0 eV on average."}}, "run_times": {"this_property": ["HSE06 single point with band energies (19 atoms, 25 k-points, bands at 4 k-points): 37 s on 16 vCPUs (AMD EPYC).", "HSE06 single point (19 atoms, 16 k-points): 13 s on 16 vCPUs (AMD EPYC).", "HSE06+SOC single point (19 atoms, 16 k-points): 1.8 min on 16 vCPUs (AMD EPYC).", "Together these used 42 vCPU-minutes."]}}